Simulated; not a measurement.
{"subject": "Diffusion of the Ni interstitial along the Σ5 (210)[001] symmetric tilt boundary of NiAl (CsCl type)", "series": ["Interstitials diffusing along the Σ5 (210)[001] symmetric tilt boundary of NiAl (CsCl type), in which the moving element changes", "Diffusion of the Ni interstitial along grain boundaries of NiAl (CsCl type), in which the boundary changes"], "method": "Plane-wave PAW r²SCAN, at a cutoff of 480 eV, with no spin–orbit coupling, zero-point energy, tunnelling or entropy. The periodic cell has 176 sites and one defect, 8.6 Å from its images. Its size is fixed, as are the atoms at its second boundary, 14.4 Å away. The perfect crystal's cell has 128 sites, and meshes that are about as dense. A learned potential proposed the defect's forms and the hops between them, some of several atoms at once, within about 4.5 Å of the boundary. An optimiser of ours then relaxed on r²SCAN's forces the forms that might be lowest, and the forms and saddles of the lowest routes, aiming at 0.03 eV/Å, on 5 k-points and with a Gaussian smearing of 0.25 eV. Those runs had no spin. Hops in which atoms pass from site to site in a ring round the cell, or that take an antisite about half its width from the rest of the defect, were left out. Each relaxed hop was traced from end to end, in steps that move no atom by more than about 1 Å, so a short one may have no points but its ends and its top. No frequencies were calculated. Each energy is a single point on 27 k-points, with a search for lower electronic states, extrapolated from a smearing of 0.15 eV. There the program solves a few k-points and interpolates to the rest, and the search's trials take a coarser mesh. The other methods are such single points on r²SCAN's deciding structures, on 27 k-points, scaled to their own volume of NiAl: PBEsol (360 eV, lengths × 0.9993) and RPBE (360 eV, lengths × 1.0186). Lengths, charges and moments are r²SCAN's. A route is a chain of hops that carries the defect on without end, at least partly along the named direction, and its migration barrier is its highest point over that defect's lowest form. Forms with Ni on the other element's site, beside an extra atom of that, were sought too, and a barrier counts from one if it's lowest. Hops to them weren't sought systematically, though any that turned up count, and that atom wasn't followed away. The clean boundary has the crystal's composition, and a strongly bound defect may mean that a real one doesn't. Each migration barrier counts from the lowest state in its own cell, so where the boundary binds the mover it can have a higher one than the crystal and still carry more.", "known_errors": "In random cases without a gap, a second search, twice as hard and on another potential, changed the easiest direction's value by 0.03 eV on average (2% of the mean value), and by over 0.1 eV in 4 of 32, and the other direction's by 0.02 eV on average (1% of the mean value), and by over 0.1 eV in 3 of 32. In tests, mostly of metals' grain boundaries, a new search in a cell of about twice the area changed the easiest direction's value by 0.15 eV on average (8% of the mean value), and by over 0.1 eV in 7 of 12, and the other direction's by 0.13 eV on average (6% of the mean value), and by over 0.1 eV in 3 of 11. One ordered boundary or interface at 0 K isn't a real one, which is more disordered and has many routes.", "lab_check": "Too few measurements could be compared to pass or fail our migration barriers in conducting compounds. The mean error of r²SCAN was 1.56 eV for 3 loosely measured activation energies of guests in films of TiN (205% of their size, with all of ours too high). Such measurements disagree widely, and a film may have open gaps between its grains.", "clean_boundary": {"method": "r²SCAN", "crystal": "CsCl type", "sigma": 5, "disorientation_deg": 36.87, "energy_J_m2": 1.189, "excess_volume_A": 0.34, "work_of_separation_J_m2": 3.28, "roomiest_hole_radius_A": 1.98, "roomiest_hole_radius_in_the_bulk_A": 1.6, "repeat_in_coincidence_cells": 1, "found_by": "A search of 932 trials on interatomic potentials, ranked by the learned PET-MAD, varied the grains' slide, the boundary's number of atoms and its repeat, at the crystal's composition. r²SCAN relaxed the lowest candidates, and this is the lowest of those that ended soundly, or the simplest that ties with it."}, "in_the_perfect_crystal": [{"defect": "the Ni interstitial", "searched": {"PET-MAD": {"starts": 82, "forms": 2, "paths": 184}, "r²SCAN": {"forms": 2, "paths": 2, "further_tops_looked_at": 9}}, "forms": [{"form": "A", "atoms_between_sites": ["Ni", "Ni"], "Ni_atom_farthest_off_a_site": {"neighbours_A": {"Ni": [2.08, 2.38, 2.39], "Al": [2.13, 2.13, 2.6, 2.6, 2.61, 2.61]}, "next_atom_beyond_those_A": 2.91, "Voronoi_volume_A3": 10.3, "from_the_nearest_Ni_site_A": 1.04, "Bader_charge_e": -1.79}, "host_atoms_well_off_their_sites": 2, "over_the_lowest_form_eV": {"r²SCAN": 0.0}}, {"form": "B", "atoms_between_sites": ["Al", "Ni"], "Ni_atom_farthest_off_a_site": {"neighbours_A": {"Al": [2.05, 2.27, 2.27], "Ni": [2.14, 2.15]}, "next_atom_beyond_those_A": 2.66, "Voronoi_volume_A3": 10.3, "from_the_nearest_Ni_site_A": 1.6}, "host_atoms_well_off_their_sites": 1, "over_the_lowest_form_eV": {"r²SCAN": 0.22}}], "main_hops": [{"hop": 1, "between_forms": ["A", "B"], "atoms_that_move_A": [["Ni", 0.89]], "Ni_at_the_top": {"neighbours_A": {"Al": [2.05, 2.27, 2.27], "Ni": [2.14, 2.15]}, "next_atom_beyond_those_A": 2.66, "Voronoi_volume_A3": 10.3}, "top": "Its higher end, as no barrier was found between the two.", "top_over_its_two_ends_eV": {"r²SCAN": [0.22, 0.0]}, "top_over_the_lowest_form_eV": {"r²SCAN": 0.22}}], "lowest_route_in_any_direction": {"hops_in_a_repeat": 4, "repeat_A": 5.73, "highest_hop": 1, "migration_barrier_eV": {"r²SCAN": 0.22, "PBEsol": 0.2, "RPBE": 0.18}}}], "at_the_boundary": [{"defect": "the Ni interstitial", "searched": {"PET-MAD": {"starts": 273, "forms": 14, "paths": 104}, "r²SCAN": {"forms": 6, "paths": 4, "further_tops_looked_at": 3}}, "forms": [{"form": "A", "atoms_between_sites": ["Al", "Ni"], "Ni_atom_farthest_off_a_site": {"height_A": 0.53, "neighbours_A": {"Al": [2.13, 2.31, 2.32, 2.36, 2.37], "Ni": [2.49]}, "next_atom_beyond_those_A": 2.83, "Voronoi_volume_A3": 11.7, "from_the_nearest_Ni_site_A": 2.31}, "host_atoms_well_off_their_sites": 1, "over_the_lowest_form_eV": {"r²SCAN": 0.0}}, {"form": "B", "atoms_between_sites": ["Al", "Ni"], "Ni_atom_farthest_off_a_site": {"height_A": 0.66, "neighbours_A": {"Al": [2.23, 2.25, 2.28, 2.42, 2.58, 2.7], "Ni": [2.34, 2.56]}, "next_atom_beyond_those_A": 2.87, "Voronoi_volume_A3": 11.7, "from_the_nearest_Ni_site_A": 2.15, "Bader_charge_e": -2.1}, "host_atoms_well_off_their_sites": 2, "over_the_lowest_form_eV": {"r²SCAN": 0.1}}, {"form": "C", "atoms_between_sites": ["Al", "Al", "Al", "Al", "Al", "Ni"], "Ni_atom_farthest_off_a_site": {"height_A": 0.7, "neighbours_A": {"Al": [2.15, 2.32, 2.32, 2.35, 2.35], "Ni": [2.51, 2.71, 2.72]}, "next_atom_beyond_those_A": 2.92, "Voronoi_volume_A3": 11.7, "from_the_nearest_Ni_site_A": 2.55}, "host_atoms_well_off_their_sites": 5, "over_the_lowest_form_eV": {"r²SCAN": 0.19}}, {"form": "D", "atoms_between_sites": ["Ni"], "Ni_atom_farthest_off_a_site": {"height_A": 0.38, "neighbours_A": {"Al": [2.18, 2.18, 2.26, 2.44], "Ni": [2.29, 2.29, 2.38, 2.44, 2.44]}, "next_atom_beyond_those_A": 3.24, "Voronoi_volume_A3": 9.9, "from_the_nearest_Ni_site_A": 2.03, "Bader_charge_e": -2.06}, "host_atoms_well_off_their_sites": 1, "over_the_lowest_form_eV": {"r²SCAN": 0.24}}, {"form": "E", "atoms_between_sites": ["Al", "Al", "Al", "Al", "Ni"], "Ni_atom_farthest_off_a_site": {"height_A": 0.73, "neighbours_A": {"Al": [2.24, 2.26, 2.26, 2.4, 2.47], "Ni": [2.41, 2.48, 2.56]}, "next_atom_beyond_those_A": 3.12, "Voronoi_volume_A3": 11.5, "from_the_nearest_Ni_site_A": 2.34, "Bader_charge_e": -2.17}, "host_atoms_well_off_their_sites": 5, "over_the_lowest_form_eV": {"r²SCAN": 0.25}}, {"form": "F", "antisites": ["Ni on Al"], "atoms_between_sites": ["Al"], "Ni_atom_farthest_off_a_site": {"height_A": 2.49, "neighbours_A": {"Al": [2.15, 2.47, 2.63, 2.78], "Ni": [2.39, 2.39, 2.41, 2.42, 2.77, 2.78]}, "next_atom_beyond_those_A": 2.86, "Voronoi_volume_A3": 11.4, "from_the_nearest_Ni_site_A": 2.25, "Bader_charge_e": -0.79}, "host_atoms_well_off_their_sites": 2, "over_the_lowest_form_eV": {"r²SCAN": 1.15}}], "main_hops": [{"hop": 1, "between_forms": ["A", "B"], "atoms_that_move_A": [["Al", 1.0], ["Ni", 0.94]], "Al_at_the_top": {"height_A": 0.22, "neighbours_A": {"Ni": [2.23, 2.26, 2.33, 2.33, 2.66, 2.66, 2.68, 2.7], "Al": [2.53, 2.75, 2.83]}, "next_atom_beyond_those_A": 3.32, "Voronoi_volume_A3": 11.7, "Bader_charge_e": 1.91}, "top": "Its higher end, as no barrier was found between the two.", "top_over_its_two_ends_eV": {"r²SCAN": [0.1, 0.0]}, "top_over_the_lowest_form_eV": {"r²SCAN": 0.1}}, {"hop": 2, "between_forms": ["B", "A"], "atoms_that_move_A": [["Ni", 2.21], ["Al", 1.04], ["Al", 0.86]], "Ni_at_the_top": {"height_A": 0.58, "neighbours_A": {"Al": [2.15, 2.19, 2.25, 2.25], "Ni": [2.53, 2.59, 2.66, 2.66]}, "next_atom_beyond_those_A": 3.14, "Voronoi_volume_A3": 11.9}, "top_over_its_two_ends_eV": {"r²SCAN": [0.4, 0.5]}, "top_over_the_lowest_form_eV": {"r²SCAN": 0.5}}, {"hop": 3, "between_forms": ["A", "D"], "atoms_that_move_A": [["Ni", 2.31], ["Al", 0.83]], "Ni_at_the_top": {"height_A": 0.05, "neighbours_A": {"Al": [2.13, 2.13, 2.3], "Ni": [2.35, 2.35, 2.55, 2.62]}, "next_atom_beyond_those_A": 2.7, "Voronoi_volume_A3": 11.3, "Bader_charge_e": -1.78}, "top_over_its_two_ends_eV": {"r²SCAN": [0.71, 0.46]}, "top_over_the_lowest_form_eV": {"r²SCAN": 0.71}}, {"hop": 4, "between_forms": ["A", "D"], "atoms_that_move_A": [["Ni", 2.85], ["Ni", 2.43]], "Ni_at_the_top": {"height_A": 0.08, "neighbours_A": {"Al": [2.14, 2.25, 2.33], "Ni": [2.26, 2.41]}, "next_atom_beyond_those_A": 2.66, "Voronoi_volume_A3": 11.9}, "top_over_its_two_ends_eV": {"r²SCAN": [1.21, 0.97]}, "top_over_the_lowest_form_eV": {"r²SCAN": 1.21}}], "lowest_route_along_[001]": {"hops_in_a_repeat": 2, "repeat_A": {"[001]": 2.86, "[1-20]": 0.0}, "highest_hop": 2, "migration_barrier_eV": {"r²SCAN": 0.5, "PBEsol": 0.48, "RPBE": 0.41}}, "lowest_route_along_[1-20]": {"hops_in_a_repeat": 2, "repeat_A": {"[001]": 2.86, "[1-20]": 6.4}, "highest_hop": 4, "migration_barrier_eV": {"r²SCAN": 1.21, "PBEsol": 1.19, "RPBE": 1.11}}}], "result": {"in the perfect crystal": {"migration_barrier_eV": {"r²SCAN": 0.22, "PBEsol": 0.2, "RPBE": 0.18}}, "along [001]": {"migration_barrier_eV": {"r²SCAN": 0.5, "PBEsol": 0.48, "RPBE": 0.41}}, "along [1-20]": {"migration_barrier_eV": {"r²SCAN": 1.21, "PBEsol": 1.19, "RPBE": 1.11}}, "segregation_energy_eV_negative_if_bound": {"r²SCAN": -3.01, "PBEsol": -2.9, "RPBE": -2.74}, "easiest_top_over_the_lowest_state_in_the_perfect_crystal_eV": {"r²SCAN": -2.51, "PBEsol": -2.42, "RPBE": -2.33}, "easiest_direction_less_the_perfect_crystal_eV": {"r²SCAN": 0.28, "PBEsol": 0.28, "RPBE": 0.23}, "agreement": "The methods agree on the sign. In r²SCAN, PBEsol and RPBE the migration barrier is higher along the boundary. They span 0.05 eV, or 18% of the largest.", "with_the_segregation_energy_counted": {"about": "That difference plus the segregation energy is the change in the activation energy of the flux that this defect carries, while it's dilute and in equilibrium with the perfect crystal. A strongly bound one soon fills its sites, and then gains less. Another defect may carry more.", "easiest_direction_less_the_perfect_crystal_eV": {"r²SCAN": -2.74, "PBEsol": -2.62, "RPBE": -2.51}, "agreement": "The methods agree on the sign. In r²SCAN, PBEsol and RPBE that flux has a lower activation energy along the boundary. They span 0.23 eV, or 8% of the largest."}, "log10_rates": {"about": "The common logarithm of (kT/h) exp(−E/kT), per second, with that migration barrier as E. The prefactor is assumed, and entropies and correlation are left out, so it may be off by a few powers of ten. It's for a defect that is already there.", "at_100_C": {"easiest direction": {"r²SCAN": 6.1, "PBEsol": 6.4, "RPBE": 7.4, "spread": 1.3}, "perfect crystal": {"r²SCAN": 9.9, "PBEsol": 10.2, "RPBE": 10.5, "spread": 0.6}}, "at_400_C": {"easiest direction": {"r²SCAN": 9.4, "PBEsol": 9.6, "RPBE": 10.1, "spread": 0.7}, "perfect crystal": {"r²SCAN": 11.5, "PBEsol": 11.6, "RPBE": 11.8, "spread": 0.3}}}}, "structures": {"of": "the Ni interstitial, at the boundary, relaxed in r²SCAN", "cell_A": [[5.7275, 6.4036, 0.0], [-5.7275, 6.4036, 0.0], [0.0, 0.0, 28.8485]], "boundary_at_z_A": 14.42, "symbols": "Al Al Al Al Al Al Al Al Al Al Al Al Ni Ni Ni Ni Ni Ni Ni Ni Ni Ni Ni Ni Al Al Al Al Al Al Al Al Al Al Al Al Al Al Al Al Al Al Al Al Al Al Al Al Al Al Al Al Al Al Al Al Al Al Al Al Al Al Al Al Al Al Al Al Al Al Al Al Al Al Al Al Al Al Al Al Al Al Al Al Al Al Al Al Al Al Al Al Al Al Al Al Al Al Al Al Ni Ni Ni Ni Ni Ni Ni Ni Ni Ni Ni Ni Ni Ni Ni Ni Ni Ni Ni Ni Ni Ni Ni Ni Ni Ni Ni Ni Ni Ni Ni Ni Ni Ni Ni Ni Ni Ni Ni Ni Ni Ni Ni Ni Ni Ni Ni Ni Ni Ni Ni Ni Ni Ni Ni Ni Ni Ni Ni Ni Ni Ni Ni Ni Ni Ni Ni Ni Ni Ni Ni Ni Ni Ni Ni Ni Ni", "lowest_form_A": [[-2.15, 10.8, 0.75], [-2.15, 8.12, 1.89], [-0.72, 8.63, 28.1], [0.72, 4.4, 0.75], [0.72, 1.72, 1.89], [2.15, 2.23, 28.1], [0.72, 10.8, 0.75], [0.72, 8.12, 1.89], [2.15, 8.63, 28.1], [3.58, 10.8, 0.75], [3.58, 8.12, 1.89], [5.01, 8.63, 28.1], [-0.72, 12.58, 1.6], [-2.15, 10.45, 27.23], [-2.15, 6.72, 28.5], [2.15, 6.18, 1.6], [0.72, 4.04, 27.23], [0.72, 0.32, 28.5], [2.15, 12.58, 1.6], [0.72, 10.45, 27.23], [0.72, 6.72, 28.5], [5.01, 12.58, 1.6], [3.58, 10.45, 27.23], [3.58, 6.72, 28.5], [-2.15, 11.95, 3.38], [-2.14, 9.41, 4.57], [-2.15, 6.85, 5.85], [-2.13, 10.69, 7.15], [-2.16, 8.15, 8.41], [-2.07, 12.02, 9.65], [-2.15, 9.43, 10.96], [-2.21, 6.91, 12.36], [-2.19, 10.59, 13.7], [-0.72, 8.33, 15.2], [-0.72, 10.98, 16.36], [-0.71, 7.15, 17.85], [-0.71, 9.72, 19.06], [-0.71, 12.31, 20.34], [-0.72, 8.47, 21.63], [-0.72, 11.04, 22.89], [-0.72, 7.21, 24.18], [-0.72, 9.78, 25.41], [-0.72, 12.36, 26.74], [0.72, 5.54, 3.38], [0.72, 3.01, 4.57], [0.72, 0.46, 5.84], [0.72, 4.29, 7.16], [0.72, 1.76, 8.41], [0.72, 5.6, 9.72], [0.72, 3.05, 10.86], [0.72, 0.47, 12.34], [0.72, 4.48, 12.96], [2.16, 1.89, 15.21], [2.2, 4.59, 16.49], [2.15, 0.76, 17.85], [2.16, 3.32, 19.06], [2.15, 5.9, 20.35], [2.15, 2.07, 21.62], [2.15, 4.63, 22.89], [2.14, 0.8, 24.18], [2.15, 3.37, 25.41], [2.15, 5.96, 26.74], [0.72, 11.95, 3.38], [0.72, 9.4, 4.57], [0.72, 6.84, 5.85], [0.72, 10.68, 7.15], [0.72, 8.13, 8.43], [0.72, 11.99, 9.72], [0.72, 9.41, 10.97], [0.72, 6.94, 12.23], [0.72, 10.54, 13.69], [2.13, 8.33, 15.2], [2.13, 10.98, 16.36], [2.13, 7.15, 17.85], [2.12, 9.72, 19.06], [2.13, 12.31, 20.34], [2.14, 8.47, 21.63], [2.14, 11.04, 22.89], [2.15, 7.21, 24.18], [2.15, 9.78, 25.41], [2.15, 12.36, 26.74], [3.58, 11.95, 3.38], [3.58, 9.41, 4.57], [3.59, 6.85, 5.85], [3.56, 10.69, 7.15], [3.6, 8.15, 8.41], [3.5, 12.02, 9.65], [3.58, 9.43, 10.97], [3.64, 6.92, 12.36], [3.63, 10.59, 13.7], [4.98, 8.29, 15.21], [4.93, 11.0, 16.5], [4.99, 7.17, 17.85], [4.99, 9.73, 19.06], [5.0, 12.3, 20.35], [5.0, 8.47, 21.62], [5.0, 11.03, 22.89], [5.01, 7.21, 24.18], [5.01, 9.78, 25.41], [5.01, 12.36, 26.74], [-0.72, 10.02, 2.63], [-0.72, 7.53, 3.92], [-0.71, 11.3, 5.24], [-0.71, 8.74, 6.47], [-0.68, 12.64, 7.76], [-0.7, 10.05, 9.08], [-0.77, 7.5, 10.35], [-0.68, 11.33, 11.68], [-0.75, 8.79, 12.83], [-0.7, 12.42, 14.11], [-2.15, 6.53, 16.05], [-2.1, 9.06, 17.14], [-2.12, 11.61, 18.41], [-2.14, 7.83, 19.73], [-2.14, 10.4, 20.96], [-2.16, 6.55, 22.27], [-2.15, 9.1, 23.54], [-2.15, 11.7, 24.81], [-2.15, 7.9, 26.12], [2.15, 3.62, 2.63], [2.15, 1.13, 3.91], [2.15, 4.9, 5.25], [2.15, 2.36, 6.47], [2.16, 6.23, 7.78], [2.18, 3.72, 9.05], [2.12, 1.11, 10.37], [2.38, 5.03, 11.52], [2.08, 2.45, 12.82], [2.11, 6.09, 14.04], [0.71, 0.1, 16.08], [0.71, 2.65, 17.2], [0.71, 5.21, 18.45], [0.71, 1.44, 19.71], [0.71, 3.99, 20.96], [0.71, 0.15, 22.27], [0.71, 2.7, 23.53], [0.72, 5.3, 24.81], [0.72, 1.49, 26.11], [2.15, 10.02, 2.63], [2.15, 7.53, 3.91], [2.14, 11.3, 5.24], [2.14, 8.74, 6.47], [2.12, 12.64, 7.76], [2.13, 10.05, 9.08], [2.2, 7.5, 10.35], [2.11, 11.33, 11.68], [2.18, 8.79, 12.83], [2.13, 12.42, 14.11], [0.71, 6.47, 16.04], [0.71, 9.08, 17.1], [0.71, 11.61, 18.4], [0.71, 7.82, 19.73], [0.71, 10.4, 20.96], [0.71, 6.54, 22.27], [0.71, 9.1, 23.54], [0.71, 11.7, 24.82], [0.72, 7.9, 26.11], [5.01, 10.02, 2.63], [5.01, 7.54, 3.91], [5.01, 11.31, 5.25], [5.01, 8.77, 6.47], [5.0, 12.63, 7.78], [4.98, 10.12, 9.05], [5.04, 7.52, 10.37], [4.79, 11.43, 11.52], [5.08, 8.86, 12.82], [5.05, 12.49, 14.04], [3.57, 6.52, 16.05], [3.52, 9.06, 17.14], [3.54, 11.61, 18.42], [3.56, 7.83, 19.73], [3.56, 10.4, 20.96], [3.58, 6.55, 22.27], [3.58, 9.1, 23.54], [3.58, 11.7, 24.81], [3.58, 7.9, 26.12], [0.69, 3.73, 14.96]], "top_of_the_easiest_route_A": [[-2.15, 10.8, 0.75], [-2.15, 8.12, 1.89], [-0.72, 8.63, 28.1], [0.72, 4.4, 0.75], [0.72, 1.72, 1.89], [2.15, 2.23, 28.1], [0.72, 10.8, 0.75], [0.72, 8.12, 1.89], [2.15, 8.63, 28.1], [3.58, 10.8, 0.75], [3.58, 8.12, 1.89], [5.01, 8.63, 28.1], [-0.72, 12.58, 1.6], [-2.15, 10.45, 27.23], [-2.15, 6.72, 28.5], [2.15, 6.18, 1.6], [0.72, 4.04, 27.23], [0.72, 0.32, 28.5], [2.15, 12.58, 1.6], [0.72, 10.45, 27.23], [0.72, 6.72, 28.5], [5.01, 12.58, 1.6], [3.58, 10.45, 27.23], [3.58, 6.72, 28.5], [-2.15, 11.94, 3.38], [-2.15, 9.39, 4.56], [-2.15, 6.82, 5.85], [-2.16, 10.65, 7.15], [-2.15, 8.11, 8.4], [-2.17, 11.94, 9.69], [-2.16, 9.38, 10.93], [-2.11, 6.82, 12.28], [-2.28, 10.62, 13.46], [-0.72, 7.95, 15.12], [-0.72, 11.26, 16.84], [-0.72, 7.16, 17.81], [-0.72, 9.8, 19.07], [-0.72, 12.38, 20.35], [-0.72, 8.53, 21.62], [-0.72, 11.08, 22.88], [-0.72, 7.24, 24.19], [-0.72, 9.8, 25.4], [-0.72, 12.37, 26.73], [0.72, 5.53, 3.38], [0.72, 2.98, 4.56], [0.71, 0.41, 5.85], [0.71, 4.25, 7.14], [0.71, 1.69, 8.4], [0.69, 5.54, 9.69], [0.7, 2.95, 10.93], [0.72, 0.37, 12.26], [0.72, 4.07, 13.66], [2.2, 1.97, 15.15], [2.26, 4.57, 16.29], [2.17, 0.85, 17.84], [2.17, 3.37, 19.01], [2.1, 5.97, 20.37], [2.16, 2.11, 21.62], [2.13, 4.66, 22.88], [2.15, 0.83, 24.18], [2.14, 3.39, 25.4], [2.15, 5.96, 26.74], [0.72, 11.94, 3.38], [0.72, 9.39, 4.56], [0.71, 6.82, 5.85], [0.72, 10.65, 7.15], [0.71, 8.11, 8.4], [0.73, 11.94, 9.69], [0.73, 9.38, 10.93], [0.67, 6.82, 12.28], [0.84, 10.62, 13.46], [2.09, 8.37, 15.15], [2.02, 10.98, 16.29], [2.12, 7.26, 17.84], [2.12, 9.77, 19.01], [2.2, 12.37, 20.37], [2.13, 8.52, 21.62], [2.16, 11.07, 22.88], [2.14, 7.23, 24.18], [2.15, 9.79, 25.4], [2.15, 12.37, 26.74], [3.58, 11.94, 3.38], [3.58, 9.39, 4.56], [3.58, 6.82, 5.85], [3.58, 10.65, 7.14], [3.58, 8.09, 8.4], [3.6, 11.94, 9.69], [3.59, 9.35, 10.93], [3.56, 6.78, 12.26], [3.57, 10.47, 13.66], [5.01, 8.35, 15.17], [5.01, 11.0, 16.33], [5.01, 7.29, 17.84], [5.01, 9.77, 19.0], [5.01, 12.33, 20.31], [5.01, 8.51, 21.62], [5.01, 11.06, 22.87], [5.01, 7.23, 24.18], [5.01, 9.79, 25.4], [5.01, 12.37, 26.74], [-0.72, 10.02, 2.63], [-0.72, 7.52, 3.91], [-0.72, 11.28, 5.25], [-0.72, 8.72, 6.47], [-0.72, 12.58, 7.78], [-0.72, 10.04, 9.06], [-0.72, 7.48, 10.34], [-0.72, 11.28, 11.58], [-0.72, 8.79, 12.8], [-0.72, 12.47, 14.05], [-2.24, 6.45, 16.06], [-0.72, 10.13, 15.01], [-2.25, 11.75, 18.51], [-2.12, 7.9, 19.7], [-2.16, 10.47, 20.95], [-2.13, 6.59, 22.27], [-2.15, 9.15, 23.53], [-2.16, 11.72, 24.81], [-2.15, 7.91, 26.12], [2.15, 3.61, 2.63], [2.14, 1.11, 3.91], [2.15, 4.88, 5.25], [2.14, 2.32, 6.47], [2.13, 6.19, 7.77], [2.13, 3.63, 9.06], [2.16, 1.04, 10.34], [2.06, 4.88, 11.6], [2.12, 2.28, 12.76], [2.08, 6.08, 14.04], [0.74, 0.2, 16.04], [0.75, 2.75, 17.05], [0.73, 5.22, 18.36], [0.74, 1.49, 19.72], [0.71, 4.01, 20.92], [0.73, 0.18, 22.27], [0.71, 2.72, 23.53], [0.71, 5.32, 24.81], [0.72, 1.5, 26.11], [2.15, 10.02, 2.63], [2.15, 7.51, 3.91], [2.15, 11.28, 5.25], [2.15, 8.72, 6.47], [2.16, 12.59, 7.78], [2.16, 10.03, 9.06], [2.13, 7.44, 10.34], [2.22, 11.28, 11.6], [2.17, 8.69, 12.76], [2.21, 12.49, 14.04], [0.8, 6.45, 16.06], [0.63, 9.11, 17.06], [0.81, 11.75, 18.51], [0.68, 7.9, 19.71], [0.73, 10.47, 20.95], [0.69, 6.59, 22.27], [0.72, 9.14, 23.53], [0.72, 11.72, 24.81], [0.72, 7.91, 26.12], [5.01, 10.02, 2.63], [5.01, 7.51, 3.91], [5.01, 11.28, 5.24], [5.01, 8.72, 6.47], [5.01, 12.59, 7.76], [5.01, 10.02, 9.05], [5.01, 7.42, 10.34], [5.01, 11.24, 11.66], [5.01, 8.67, 12.79], [5.01, 12.29, 14.06], [3.56, 6.6, 16.04], [3.54, 9.15, 17.05], [3.56, 11.62, 18.36], [3.55, 7.89, 19.72], [3.58, 10.42, 20.92], [3.57, 6.58, 22.27], [3.58, 9.12, 23.53], [3.58, 11.72, 24.81], [3.58, 7.9, 26.11], [3.66, 2.7, 17.06]]}, "run_times": ["search for forms and paths on the learned potential PET-MAD (177 atoms): 3,496 s on 16 vCPUs (AMD EPYC).", "r²SCAN relaxations of forms, paths and saddles in the DFT code, 16 runs (129 to 177 atoms): 209 to 2,459 s each on 8 vCPUs (AMD EPYC, Intel Xeon).", "search for forms and paths on the learned potential PET-MAD, 8 runs (129 to 177 atoms): 2 to 4,826 s each on 8 vCPUs (AMD EPYC).", "r²SCAN single point, with a search for lower electronic states, in the DFT code, 10 runs (177 atoms): 600 to 1,492 s each on 16 vCPUs (AMD EPYC, Intel Xeon).", "PBEsol stresses of the perfect crystal, for its lattice, in the DFT code (2 atoms): 5 s on 16 vCPUs (AMD EPYC).", "PBEsol single point, with a search for lower electronic states, in the DFT code, 3 runs (177 atoms): 294 to 415 s each on 16 vCPUs (AMD EPYC, Intel Xeon).", "RPBE stresses of the perfect crystal, for its lattice, in the DFT code (2 atoms): 7 s on 16 vCPUs (AMD EPYC).", "RPBE single point, with a search for lower electronic states, in the DFT code, 3 runs (177 atoms): 348 to 1,200 s each on 16 vCPUs (AMD EPYC, Intel Xeon).", "r²SCAN single point, with a search for lower electronic states, in the DFT code, 4 runs (128 to 176 atoms): 30 to 52 s each on one H200.", "PBEsol single point, with a search for lower electronic states, in the DFT code, 4 runs (128 to 176 atoms): 16 to 26 s each on one H200.", "RPBE single point, with a search for lower electronic states, in the DFT code, 3 runs (129 to 176 atoms): 17 to 27 s each on one H200.", "r²SCAN single point, with a search for lower electronic states, in the DFT code (129 atoms): 33 s on one H100.", "RPBE single point, with a search for lower electronic states, in the DFT code (128 atoms): 18 s on one H100."]}